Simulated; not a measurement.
{"material": "I4/mcm W₅Si₃(110) on Immm Li₂PdO₂(001)", "family": "metals on semiconductors and insulators", "design": {"substrate": "Li2PdO2", "film": "W5Si3", "fit": 1}, "method": "One abrupt interface between two stoichiometric slabs in vacuum, at 0 K, with the film strained to the substrate. Indices are on the axes of each space group's standard setting. Each crystal was relaxed beforehand in r²SCAN+rVV10 in VASP. The learned potential PET-MAD ranked its faces and endings, and with D3 chose the arrangement, and but for magnetic metals and some other magnets set the film's thinning and inner displacements and each slab's far face, which DFT holds as they are. r²SCAN+rVV10 in our DFT code (PAW, 480 eV, dipole correction) relaxed up to 6 Å on each side of the interface, and the same atoms of each slab alone, for up to three pairs of endings. The values are those of the pair with the highest work of separation less the cost of its two cuts, which is the potential's less what the bare slabs gain in DFT. Band edges are those of the unstrained bulk crystals in HSE06, plus any spin–orbit shift from r²SCAN in VASP, lined up by the atoms' potentials in each slab's middle, and followed to the interface along any field there.", "check_against_measurements": {"summary": "The barriers were compared with published measurements on 249 pairs, whatever face was measured and with a pair's two barriers related by its measured gap, and were 0.45 eV off for electrons and 0.53 for holes (root mean square), with the largest misses on wide gaps. Their differences between two substrates under one metal beat predicting none, though for electrons only narrowly without the gaps of over 5 eV, but those between two metals on one substrate didn't: they were 0.44 eV off against 0.38, though 70% of those measured at 0.2 eV or more had the right sign. The works were compared with those of 62 pairs, mostly from liquid drops on ceramics or glass and then raised by 28% (the median by which the solid metals' calculated surface energies exceed their liquids' measured surface tensions), and were 0.76 J/m² too high on average, most of all on nitrides, SiC and diamond, and their differences were worse than predicting none (1.04 against 0.54 J/m²). The dipole is unchecked. Where two metals' barriers were calculated to differ by 0.65 eV or more, the measured difference was typically a third of that, so a ranking of metals is the calculation's, and may not hold in real contacts. The 25 electron barriers that were calculated at 0.6 eV or less, with 1.5 eV or more for holes, were 0.5 eV too low on average. About a fifth of the library was added after this comparison: most of its magnets, ordered alloys and semimetals, every crystal of over 24 atoms, and those with Pr, Nd or a noble gas. Eleven electron barriers with those metals, seven of them Cr's, were then 0.77 eV off, or 0.43 without Cr on BN, which was 2.2 eV too low. Three more were stopped unfinished.", "properties": {"electron barrier": {"bar": "missed, with an error in a change of substrate of 0.63 eV, against a bar of 0.40 and 1.31 for predicting no change", "least_change_taken_as_resolved": "0.65 eV"}, "hole barrier": {"bar": "missed, with an error in a change of substrate of 0.80 eV, against a bar of 0.40 and 1.71 for predicting no change", "least_change_taken_as_resolved": "0.8 eV"}}, "failed": {"a barrier's change between two metals on one substrate": "an error of 0.44 eV, against a bar of 0.40 and 0.38 for predicting no change", "work of separation": "an error in a change of 1.04 J/m², against a bar of 0.45 and 0.54 for predicting no change"}}, "known_limit": "Against measurements of liquid metals on crystals with a gap, this method's works of separation did worse than predicting no change. They are those of ideal, clean faces, and can be many times the measured ones, above all on diamond, SiC and nitrides. Our DFT code often warns that a k-mesh, which is shifted off Γ, lacks the crystal's symmetry. For 107 bulk crystals with that warning, the HSE06 gaps were within 0.1 eV of VASP's. Its effect on the slabs is untested.", "warnings": ["Nothing tests how far the two crystals would react in time, or whether this interface could be grown. Other faces, endings or oxygen contents can give very different values."], "caution": "Some of these results are doubtful; see the notes after them.", "substrate": {"formula": "Li2PdO2", "space_group": "Immm", "lattice_lengths_A": [2.988, 3.732, 9.159], "face": "(001)", "cells_in_the_ending": 1, "outer_planes_before_relaxing": "Li, O at 0.4 Å, Pd at 1.8 Å", "on_the_relaxed_bare_face": "each element's outermost atom lies at a depth of 0.0 Å for Li, 0.2 Å for O and 1.5 Å for Pd", "hse06_gap_eV": 3.25, "r2scan_rvv10_gap_without_spin_orbit_coupling_eV": 1.61, "spin_orbit_coupling_included": true, "bare_ionisation_energy_eV": 5.12, "bare_electron_affinity_eV": 1.88}, "film": {"formula": "W5Si3", "space_group": "I4/mcm", "lattice_lengths_A": [9.595, 9.595, 4.925], "face": "(110)", "cells_in_the_ending": 1, "outer_planes_before_relaxing": "W₂Si, W₂ at 1.0 Å, W₂Si₂ at 2.4 Å", "on_the_relaxed_bare_face": "each element's outermost atom lies at a depth of 0.0 Å for Si and 0.3 Å for W", "note": "The lattice lengths are the unstrained crystal's, and the bare levels the strained film's.", "bare_work_function_eV": 4.66}, "fit": "2 cells of W₅Si₃(110) on 6 of Li₂PdO₂(001), with [1-11] along [010], in 66.9 Å² and 214 atoms; the film is strained by +3.7% and −3.5% in the plane and −0.1% along its normal", "values": {"electron_barrier_eV": 1.34, "hole_barrier_eV": 1.91, "work_of_separation_J_per_m2": 2.13, "shortest_distance_across_A": 1.71, "interface_dipole_eV": 1.45}, "standard_errors": {}, "definitions": {"electron_barrier_eV": "The substrate's conduction edge less the Fermi level.", "hole_barrier_eV": "The Fermi level less the substrate's valence edge.", "work_of_separation_J_per_m2": "The energy to part the interface into two relaxed slabs, with the film still strained.", "shortest_distance_across_A": "The shortest distance between an atom of the substrate and one of the film.", "interface_dipole_eV": "How far joining raises the film's levels against the substrate's, from where a common vacuum level puts them."}, "search": ["the learned potential PET-MAD, with D3's dispersion, relaxed 30 placings of 3 pairs of endings, and has a work of separation of 2.14 J/m² for this one", "Li₂PdO₂ ends, before relaxing and in one cell of its face, in Li, O at 0.4 Å, Pd at 1.8 Å", "W₅Si₃ ends, before relaxing and in one cell of its face, in W₂Si, W₂ at 1.0 Å, W₂Si₂ at 2.4 Å"], "other_endings": ["in the same DFT with W₅Si₃ ending in Si, W₂Si at 1.0 Å, W₂ at 2.0 Å (the cut goes through a plane of Si₂, and leaves it partly filled, with Si), which ranks 1.13 J/m² behind: electron barrier 1.17 eV, hole barrier 2.08 eV, dipole +1.93 eV and work of separation 1.02 J/m², with a bare work function of 4.97 eV for W₅Si₃ and Si–O nearest across (its joined cell's furthest atom, of Li, moved 0.66 Å)", "in the same DFT with W₅Si₃ ending in Si₂, W₂Si at 1.0 Å, W₂ at 2.0 Å, which ranks 1.26 J/m² behind: electron barrier 0.93 eV, hole barrier 2.32 eV, dipole +2.02 eV and work of separation 0.90 J/m², with a bare work function of 4.83 eV for W₅Si₃ and Si–O nearest across (its joined cell's furthest atom, of Li, moved 0.59 Å)"], "bonding": "shortest distance across 1.71 Å (Si–O, the film's atom first); contacts within 1.17 times their covalent radii and 0.7 Å of both atoms' shortest: Si–O 1.5 per nm² at 1.71 Å, W–O 9.0 per nm² at 1.89–2.03 Å, W–Li 6.0 per nm² at 2.93–3.37 Å", "structure": {"cell_A": [[0.0, 7.464, 0.0], [-8.965, -3.732, 0.0], [0.0, 0.0, 50.4]], "symbols": "Li O Pd O Li Li O Pd O Li Li O Pd O Li Li O Pd O Li Li O Pd O Li Li O Pd O Li Li O Pd O Li Li O Pd O Li Li O Pd O Li Li O Pd O Li Li O Pd O Li Li O Pd O Li Li O Pd O Li Li O Pd O Li Li O Pd O Li Li O Pd O Li Li O Pd O Li Li O Pd O Li Li O Pd O Li Li O Pd O Li Li O Pd O Li Li O Pd O Li Li O Pd O Li Li O Pd O Li Li O Pd O Li Li O Pd O Li Li O Pd O Li Li O Pd O Li Li O Pd O Li Li O Pd O Li Si Si W W Si W W W W Si Si W W Si W W Si Si W W Si W W W W Si Si W W Si W W Si Si W W Si W W W W Si Si W W Si W W Si Si W W Si W W W W Si Si W W Si W W", "substrate_atoms": 150, "positions_from_the_learned_potential_A": [[-4.49, 1.86, 7.27], [-4.48, -0.01, 7.4], [-5.98, -0.0, 8.76], [-4.48, 3.73, 10.16], [-4.48, 1.86, 10.63], [-5.97, -0.0, 11.51], [-5.98, 1.86, 11.96], [-4.48, 1.87, 13.35], [-5.98, 1.87, 14.73], [-5.98, 3.73, 15.18], [-4.48, 1.87, 16.09], [-4.48, 0.0, 16.54], [-5.98, -0.0, 17.92], [-4.48, 3.73, 19.31], [-4.48, 1.87, 19.76], [-2.99, 0.0, 20.67], [-2.99, 1.87, 21.12], [-4.48, 1.87, 22.5], [-5.98, 1.84, 23.9], [-5.98, 3.73, 24.32], [-4.46, 1.79, 25.19], [-4.34, -0.08, 25.65], [-6.18, -0.13, 27.3], [-4.13, 3.48, 28.57], [-4.62, 1.67, 28.11], [-4.49, 5.59, 7.27], [-4.48, 3.72, 7.4], [-5.98, 3.73, 8.76], [-4.48, -0.0, 10.16], [-4.48, 5.59, 10.63], [-5.97, 3.73, 11.51], [-5.98, -1.87, 11.96], [-4.48, 5.6, 13.35], [-5.98, -1.87, 14.73], [-5.98, -0.0, 15.18], [-4.48, -1.87, 16.09], [-4.48, 3.73, 16.54], [-5.98, 3.73, 17.92], [-4.48, -0.0, 19.31], [-4.48, 5.6, 19.76], [-2.99, 3.73, 20.67], [-2.99, 5.6, 21.12], [-4.48, 5.6, 22.5], [-5.99, -1.85, 23.9], [-5.94, -0.01, 24.49], [-4.47, 5.56, 25.22], [-4.65, 3.62, 25.74], [-5.94, 3.85, 27.22], [-4.53, -0.28, 28.58], [-4.67, 5.27, 28.94], [-1.5, 1.86, 7.27], [-1.5, -0.01, 7.4], [-2.99, -0.0, 8.76], [-1.5, 3.73, 10.16], [-1.5, 1.86, 10.63], [-2.99, -0.0, 11.51], [-2.99, 1.86, 11.96], [-1.49, 1.87, 13.35], [-2.99, 1.87, 14.73], [-2.99, 3.73, 15.18], [-1.49, 1.87, 16.09], [-1.49, 0.0, 16.54], [-2.99, 0.0, 17.92], [-1.49, 3.73, 19.31], [-1.49, 1.87, 19.76], [-0.0, 0.0, 20.67], [-0.0, 1.87, 21.12], [-1.49, 1.87, 22.5], [-2.99, 1.84, 23.87], [-2.97, 3.72, 24.14], [-1.51, 1.85, 25.15], [-1.49, 0.04, 25.79], [-3.02, -0.1, 27.14], [-1.77, 2.97, 29.8], [-1.63, 2.06, 28.22], [-1.5, 5.59, 7.27], [-1.5, 3.72, 7.4], [-2.99, 3.73, 8.76], [-1.5, -0.0, 10.16], [-1.5, 5.59, 10.63], [-2.99, 3.73, 11.51], [-2.99, 5.59, 11.96], [-1.49, 5.6, 13.35], [-2.99, 5.6, 14.73], [-2.99, -0.0, 15.18], [-1.49, 5.6, 16.09], [-1.49, 3.73, 16.54], [-2.99, 3.73, 17.92], [-1.49, -0.0, 19.31], [-1.49, 5.6, 19.76], [-0.0, 3.73, 20.67], [-0.0, 5.6, 21.12], [-1.49, 5.6, 22.5], [-2.99, 5.59, 23.87], [-3.01, -0.02, 24.3], [-1.52, 5.64, 25.18], [-1.53, 3.71, 25.43], [-2.88, 3.72, 26.89], [-1.57, 0.24, 28.59], [-1.86, 4.68, 28.97], [-7.48, -1.87, 7.27], [-7.47, 3.72, 7.4], [-0.0, 7.46, 8.76], [-7.47, -0.0, 10.16], [-7.47, -1.87, 10.63], [-8.96, 3.73, 11.51], [-8.97, -1.87, 11.96], [-7.47, -1.87, 13.35], [-8.97, -1.87, 14.73], [-8.97, -0.0, 15.18], [-7.47, -1.87, 16.09], [-7.47, 3.73, 16.54], [-8.97, 3.73, 17.92], [-7.47, -0.0, 19.31], [-7.47, -1.87, 19.76], [-5.98, 3.73, 20.67], [-5.98, -1.87, 21.12], [-7.47, -1.87, 22.5], [-8.95, -1.87, 23.9], [-8.91, 0.02, 24.29], [-7.49, -1.78, 25.28], [-7.47, 3.82, 25.85], [-0.02, 0.25, 27.18], [-8.91, 1.14, 28.85], [-7.97, -0.59, 28.99], [-7.48, 1.86, 7.27], [-7.47, -0.01, 7.4], [-0.0, 3.73, 8.76], [-7.47, 3.73, 10.16], [-7.47, 1.86, 10.63], [-8.96, -0.0, 11.51], [-8.97, 1.86, 11.96], [-7.47, 1.87, 13.35], [-8.97, 1.87, 14.73], [-8.97, 3.73, 15.18], [-7.47, 1.87, 16.09], [-7.47, 0.0, 16.54], [-8.97, 0.0, 17.92], [-7.47, 3.73, 19.31], [-7.47, 1.87, 19.76], [-5.98, 0.0, 20.67], [-5.98, 1.87, 21.12], [-7.47, 1.87, 22.5], [-8.96, 1.91, 23.9], [-8.95, -3.71, 24.36], [-7.45, 1.89, 25.23], [-7.53, 0.08, 25.81], [-0.37, 4.05, 27.0], [-7.49, 4.24, 28.58], [-7.5, 2.1, 28.16], [-3.89, 4.96, 43.09], [-6.13, -1.57, 43.13], [-5.68, 3.46, 41.99], [-6.56, 0.86, 41.99], [-3.88, 1.23, 42.01], [-4.66, -1.01, 41.06], [-3.1, 3.46, 41.06], [-7.24, 2.63, 39.62], [-5.01, 1.69, 39.62], [-5.33, 4.37, 39.67], [-6.92, -0.06, 39.67], [-3.09, 3.52, 38.31], [-4.67, -1.07, 38.31], [-3.89, 1.23, 37.38], [-6.58, 0.84, 37.28], [-5.67, 3.47, 37.28], [-6.13, -1.57, 36.28], [-3.89, 4.96, 36.27], [-3.41, 2.53, 35.24], [-4.32, -0.08, 35.28], [-6.11, 2.15, 35.22], [-6.91, -0.14, 34.26], [-5.35, 4.46, 34.27], [-4.98, 1.75, 32.96], [-7.28, 2.57, 33.01], [-3.03, 3.46, 32.83], [-4.69, -0.91, 32.89], [-5.36, 4.43, 31.64], [-6.92, -0.14, 31.62], [-6.19, 2.14, 30.61], [-4.45, 0.1, 30.5], [-3.66, 2.74, 30.49], [-8.37, -0.63, 43.09], [-1.64, 4.03, 43.13], [-1.2, 1.6, 41.99], [-2.08, 6.45, 41.99], [-8.37, 3.09, 42.01], [-0.18, 4.59, 41.06], [-7.58, -2.14, 41.06], [-2.76, 0.77, 39.62], [-0.52, -0.18, 39.62], [-0.85, 2.5, 39.67], [-2.44, 5.54, 39.67], [-7.58, -2.08, 38.31], [-0.19, 4.52, 38.31], [-8.37, 3.09, 37.38], [-2.09, 6.44, 37.28], [-1.19, 1.61, 37.28], [-1.64, 4.02, 36.28], [-8.37, -0.64, 36.27], [-7.93, -3.05, 35.3], [-8.82, 1.76, 35.27], [-1.69, 0.32, 35.15], [-2.46, 5.49, 34.26], [-0.84, 2.57, 34.24], [-0.53, -0.2, 32.93], [-2.72, 0.83, 32.73], [-7.59, -2.23, 32.91], [-0.32, 4.58, 32.86], [-0.73, 2.34, 31.37], [-2.58, 5.69, 31.58], [-1.45, 0.06, 30.3], [-8.77, 1.76, 30.63], [-7.81, -3.15, 30.49]], "relaxed_positions_A": [[-4.49, 1.86, 7.27], [-4.48, -0.01, 7.4], [-5.98, -0.0, 8.76], [-4.48, 3.73, 10.16], [-4.48, 1.86, 10.63], [-5.97, -0.0, 11.51], [-5.98, 1.86, 11.96], [-4.48, 1.87, 13.35], [-5.98, 1.87, 14.73], [-5.98, 3.73, 15.18], [-4.48, 1.87, 16.09], [-4.48, 0.0, 16.54], [-5.98, 0.0, 17.92], [-4.48, 3.73, 19.31], [-4.48, 1.87, 19.76], [-2.99, 0.0, 20.67], [-2.99, 1.87, 21.12], [-4.48, 1.87, 22.5], [-5.98, 1.88, 23.91], [-6.06, 3.73, 24.6], [-4.48, 1.83, 25.19], [-4.34, -0.05, 25.64], [-6.05, -0.16, 27.37], [-3.64, 3.33, 28.74], [-4.72, 2.19, 27.7], [-4.49, 5.59, 7.27], [-4.48, 3.72, 7.4], [-5.98, 3.73, 8.76], [-4.48, -0.0, 10.16], [-4.48, 5.59, 10.63], [-5.97, 3.73, 11.51], [-5.98, -1.87, 11.96], [-4.48, 5.6, 13.35], [-5.98, -1.87, 14.73], [-5.98, 0.0, 15.18], [-4.48, -1.87, 16.09], [-4.48, 3.73, 16.54], [-5.98, 3.73, 17.92], [-4.48, 0.0, 19.31], [-4.48, 5.6, 19.76], [-2.99, 3.73, 20.67], [-2.99, 5.6, 21.12], [-4.48, 5.6, 22.5], [-5.98, -1.88, 23.92], [-5.95, -0.0, 24.54], [-4.5, 5.53, 25.33], [-4.77, 3.53, 26.13], [-6.19, 4.24, 27.49], [-4.45, -0.3, 28.68], [-4.42, 5.12, 28.94], [-1.5, 1.86, 7.27], [-1.5, -0.01, 7.4], [-2.99, -0.0, 8.76], [-1.5, 3.73, 10.16], [-1.5, 1.86, 10.63], [-2.99, -0.0, 11.51], [-2.99, 1.86, 11.96], [-1.49, 1.87, 13.35], [-2.99, 1.87, 14.73], [-2.99, 3.73, 15.18], [-1.49, 1.87, 16.09], [-1.49, 0.0, 16.54], [-2.99, 0.0, 17.92], [-1.49, 3.73, 19.31], [-1.49, 1.87, 19.76], [0.0, 0.0, 20.67], [0.0, 1.87, 21.12], [-1.49, 1.87, 22.5], [-2.99, 1.86, 23.88], [-2.86, 3.73, 24.05], [-1.51, 1.84, 25.18], [-1.56, -0.01, 25.81], [-3.05, -0.1, 27.17], [-1.48, 2.85, 29.91], [-1.73, 2.03, 28.3], [-1.5, 5.59, 7.27], [-1.5, 3.72, 7.4], [-2.99, 3.73, 8.76], [-1.5, -0.0, 10.16], [-1.5, 5.59, 10.63], [-2.99, 3.73, 11.51], [-2.99, 5.59, 11.96], [-1.49, 5.6, 13.35], [-2.99, 5.6, 14.73], [-2.99, 0.0, 15.18], [-1.49, 5.6, 16.09], [-1.49, 3.73, 16.54], [-2.99, 3.73, 17.92], [-1.49, 0.0, 19.31], [-1.49, 5.6, 19.76], [0.0, 3.73, 20.67], [0.0, 5.6, 21.12], [-1.49, 5.6, 22.5], [-3.0, 5.59, 23.88], [-3.03, -0.02, 24.31], [-1.52, 5.64, 25.17], [-1.52, 3.74, 25.41], [-2.82, 3.73, 26.9], [-1.59, 0.21, 28.68], [-1.71, 4.55, 29.04], [-7.48, -1.87, 7.27], [-7.47, 3.72, 7.4], [-0.0, 7.46, 8.76], [-7.47, -0.0, 10.16], [-7.47, -1.87, 10.63], [-8.96, 3.73, 11.51], [-8.97, -1.87, 11.96], [-7.47, -1.87, 13.35], [-8.97, -1.87, 14.73], [-8.97, 0.0, 15.18], [-7.47, -1.87, 16.09], [-7.47, 3.73, 16.54], [-8.97, 3.73, 17.92], [-7.47, 0.0, 19.31], [-7.47, -1.87, 19.76], [-5.98, 3.73, 20.67], [-5.98, -1.87, 21.12], [-7.47, -1.87, 22.5], [-8.97, -1.84, 23.88], [-8.89, 0.02, 24.29], [-7.53, -1.8, 25.34], [-7.71, 3.78, 25.71], [-0.1, 0.26, 27.18], [-8.76, 1.03, 28.87], [-7.91, -0.8, 28.98], [-7.48, 1.86, 7.27], [-7.47, -0.01, 7.4], [-0.0, 3.73, 8.76], [-7.47, 3.73, 10.16], [-7.47, 1.86, 10.63], [-8.96, -0.0, 11.51], [-8.97, 1.86, 11.96], [-7.47, 1.87, 13.35], [-8.97, 1.87, 14.73], [-8.97, 3.73, 15.18], [-7.47, 1.87, 16.09], [-7.47, 0.0, 16.54], [-8.97, 0.0, 17.92], [-7.47, 3.73, 19.31], [-7.47, 1.87, 19.76], [-5.98, 0.0, 20.67], [-5.98, 1.87, 21.12], [-7.47, 1.87, 22.5], [-8.97, 1.89, 23.88], [-8.96, -3.71, 24.31], [-7.5, 1.92, 25.23], [-7.45, 0.12, 25.88], [-0.33, 4.03, 26.96], [-7.79, 4.67, 28.68], [-7.43, 1.98, 28.0], [-3.71, 4.92, 43.18], [-5.95, -1.62, 43.21], [-5.51, 3.42, 42.08], [-6.39, 0.81, 42.08], [-3.71, 1.18, 42.1], [-4.49, -1.06, 41.15], [-2.93, 3.41, 41.14], [-7.07, 2.58, 39.71], [-4.83, 1.64, 39.71], [-5.15, 4.32, 39.76], [-6.74, -0.1, 39.76], [-2.92, 3.47, 38.39], [-4.5, -1.12, 38.39], [-3.71, 1.18, 37.47], [-6.4, 0.79, 37.37], [-5.5, 3.42, 37.37], [-5.95, -1.62, 36.36], [-3.71, 4.91, 36.36], [-3.23, 2.49, 35.32], [-4.17, -0.11, 35.35], [-5.94, 2.12, 35.27], [-6.76, -0.15, 34.34], [-5.16, 4.4, 34.34], [-4.82, 1.69, 32.99], [-7.11, 2.54, 33.02], [-2.85, 3.38, 32.95], [-4.56, -0.95, 32.97], [-5.16, 4.39, 31.68], [-6.8, -0.17, 31.68], [-6.02, 2.13, 30.63], [-4.36, 0.04, 30.56], [-3.4, 2.67, 30.57], [-8.2, -0.68, 43.18], [-1.47, 3.98, 43.21], [-1.03, 1.55, 42.08], [-1.9, 6.41, 42.08], [-8.19, 3.04, 42.1], [-0.01, 4.54, 41.15], [-7.41, -2.19, 41.14], [-2.59, 0.72, 39.71], [-0.35, -0.23, 39.71], [-0.67, 2.46, 39.76], [-2.26, 5.49, 39.76], [-7.4, -2.12, 38.39], [-0.01, 4.48, 38.39], [-8.19, 3.04, 37.47], [-1.92, 6.39, 37.37], [-1.02, 1.56, 37.37], [-1.47, 3.98, 36.36], [-8.19, -0.69, 36.36], [-7.74, -3.12, 35.37], [-8.65, 1.72, 35.34], [-1.52, 0.28, 35.23], [-2.28, 5.47, 34.35], [-0.65, 2.51, 34.31], [-0.36, -0.24, 33.0], [-2.58, 0.74, 32.8], [-7.39, -2.27, 32.99], [-0.17, 4.55, 32.92], [-0.54, 2.27, 31.54], [-2.49, 5.59, 31.68], [-1.34, -0.11, 30.34], [-8.6, 1.68, 30.64], [-7.69, -3.19, 30.55]], "largest_force_eV_per_A": 0.079}, "notes_on_the_results": {"warnings": ["The joined cell has rearranged, moving an atom of O in Li₂PdO₂ by 1.7 Å, and another search could end elsewhere.", "The crystals have begun to react or mix, and the values include that. These atoms have lost at least half of their shortest bonds to their own crystal, and are bonded to the other: 1 O of Li₂PdO₂ (from Pd to W) and 1 Li of Li₂PdO₂ (from O to W)."]}, "run_times": ["structure search with the learned potential PET-MAD and D3 (214 atoms): 606 s on 16 vCPUs (AMD EPYC).", "r²SCAN+rVV10 potentials and edges of a bulk crystal in our DFT code (5 atoms): 11 s on 16 vCPUs (Intel Xeon).", "HSE06 band edges of a bulk crystal in our DFT code (5 atoms): 6 s on 16 vCPUs (AMD EPYC).", "r²SCAN+rVV10 relaxation of a slab in our DFT code, 7 runs (64 to 214 atoms): 94 to 1,740 s each on 16 vCPUs (Intel Xeon).", "r²SCAN+rVV10 single point of a slab in our DFT code, 3 runs (214 atoms): 501 to 541 s each on 60 vCPUs (Intel Xeon).", "r²SCAN+rVV10 single point of a slab in our DFT code, 4 runs (64 to 150 atoms): 103 to 303 s each on 16 vCPUs (Intel Xeon)."]}